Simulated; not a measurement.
{"reaction": "In(CH3)3 + NH2 → In(CH2)(CH3)2 + NH3", "what": "Abstraction in the gas: NH2 takes H from C.", "about": "One reaction of two uncharged molecules in the gas. The first is a precursor for atomic layer or chemical vapour deposition, a fragment of one or the product of its earlier exchanges, and the other a co-reactant, etchant, by-product or radical that it may meet. Such reactions run where doses overlap, and are only analogues of those on a surface. The reaction was listed by rule, so the same pair may react faster in another way, and its molecules may never have been made. Each is taken as a monomer, though some, such as BH3 and many of Al's, dimerise. Formulas show which atoms are joined, and no multiple bonds.", "method": {"program": "PySCF 2.15.1, in Gaussian basis sets with density fitting. Elements beyond Kr have scalar-relativistic core potentials, and lighter ones no relativity.", "search": "The learned potential OrbMol-v2 searched each molecule's shapes, conformers and spins. It sought the path from random guesses with the bonds half made, and by drawing the free molecules together, and followed each saddle down on both sides. Isomers of one complex are taken to interconvert freely.", "structures": "The lowest few forms of each molecule and the lowest path's saddles were relaxed in ωB97X-D3(BJ), in def2-TZVP with def2-SVP on C and H. So were that path's intermediates, and the reactants' complex and the deepest one where the potential binds them by over 34 kJ/mol, in one whole spin. That functional also gave the harmonic vibrations (by finite differences), the dipoles, the Mayer bond orders and the Hirshfeld charges, whose free atoms are spherical, spin-restricted Hartree–Fock ones.", "energies": "Single points on those structures in def2-TZVPD, with no counterpoise correction. ωB97M-V is the main method, and each molecule has the spin that is lowest in it. Open shells are unrestricted, and so is a singlet saddle, pair's complex or molecule with a partly filled d shell, where ωB97X-D3(BJ) finds that lower. Those states were tested for stability only in that functional, from which the others start. The d⁰ molecules of Cr, Ru and Os were tested too, unless a doubt says otherwise, but are taken as open shells only where all four functionals prefer that by 8 kJ/mol or more, since exact exchange favours it. Other singlet molecules are restricted and untested. r²SCAN has no exact exchange, and usually puts barriers too low. Spin–orbit coupling is left out, but for the levels of free O, OH and halogen atoms, which are from separate first-order PBE0 runs in our DFT code.", "CCSD(T)": "On restricted Hartree–Fock orbitals with a frozen core, in def2-TZVPP, plus MP2's change on going to def2-QZVPP. It isn't extrapolated to a complete basis. Transition metals' outer s and p shells, and the d shells of Ga to Br and In to I, are correlated in these valence bases with no counterpoise correction, which overbinds their saddles and complexes (by up to 26 kJ/mol, or 39%, in a few tests in MP2).", "thermal_terms": "Ideal gases at 1 bar, of rigid rotors with unscaled harmonic vibrations, each in one conformer. The entropy of modes under about 100 cm⁻¹ is damped by Grimme's formula. All the methods share these terms.", "rates": "Transition-state theory from the free reactants over each saddle, with Eckart's tunnelling. That is in series with their meeting, as hard spheres 5 Å across, and with the products' parting, by detailed balance with such a meeting (or for a single product, with its falling apart at kT/h). They're forward rates, in the limit of high pressure, with any complex in a steady state. An error of 10 kJ/mol changes one eightfold at 300 °C. The shared entropies' error can be tenfold too, and isn't in the spread."}, "known_errors": ["Against measurements on small molecules, ωB97M-V missed three of our five marks. Its reaction enthalpies are off by 7 kJ/mol on average (8%) in 27 cases with no transition metal, which passed, and by 20 (24%) in 14 with one, which missed. Its 16 rates of abstraction are off threefold on average, which passed. Its 12 other rates are off twentyfold, and their changes between like cases by 106%, which missed. The worst are its only two of transition metals: Ti(NMe2)4 with NH3 is ten million times too slow, for no known reason, and Fe(CO)4 with H2, which changes spin, 20,000 times too fast. Its 20 activation energies are off by 7 kJ/mol (42%), which missed. In that order CCSD(T), which lacks that Ti case, is off by 6%, 16%, elevenfold, eightfold and 21%. Four more cases have no calculated rate. Nearly all the rates are of silanes and germanes, and none is of Mo, W, Ru, Rh or Ir, nor of an exchange between centres, a silylation, an addition to an oxo or a transfer of O.", "In 47 random cases with a rate, most of them small, a separate search from other random starts gave one over ten times higher in 1 (2%), by 300,000 times, and over ten times lower in 2.", "DFT refines only the potential's lowest saddle for a stage, unless that fails. "], "molecules": {"In(CH3)3": {"spin": "singlet", "reacting_bonds": ["C–H 1.10 Å, order 0.95"], "charges_e": ["In +0.60", "C -0.31"], "dipole_D": 0.01, "symmetry_number": 6}, "NH2": {"spin": "doublet", "dipole_D": 1.95, "symmetry_number": 2}, "In(CH2)(CH3)2": {"spin": "doublet", "charges_e": ["In +0.58"], "dipole_D": 0.05, "symmetry_number": 2}, "NH3": {"spin": "singlet", "reacting_bonds": ["N–H 1.01 Å, order 1.00"], "charges_e": ["N -0.33"], "dipole_D": 1.7, "symmetry_number": 3}}, "reaction_enthalpy_at_298_K_kJ_mol": {"ωB97M-V": -28.3, "PW6B95-D3(BJ)": -26.6, "PBE0-D3(BJ)": -27.7, "r²SCAN-D4": -28.5, "CCSD(T)": -29.2, "range": "2.6 kJ/mol, 9% of their mean size", "signs": "agree"}, "of_which_zero_point_kJ_mol": 6.6, "reaction_entropy_at_298_K_J_mol_K": 3.4, "ωB97M-V_reaction_free_energy_at_1_bar_kJ_mol": {"100 °C": -29.9, "200 °C": -30.8, "300 °C": -31.7, "400 °C": -32.8}, "paths": [{"whole_spin": "doublet", "tries": 224, "path": "The lowest found. A lower one may exist.", "stages": [{"saddle_between": "the reactants' complex and the products' complex, by descents on the potential, whose saddle is like this one", "imaginary_mode_cm-1": "1610i", "enthalpy_over_the_free_reactants_at_298_K_kJ_mol": {"ωB97M-V": 17.6, "PW6B95-D3(BJ)": 16.5, "PBE0-D3(BJ)": 5.9, "r²SCAN-D4": -4.9, "CCSD(T)": 12.5, "range": "22.5 kJ/mol, 196% of their mean size", "signs": "differ"}, "of_which_zero_point_kJ_mol": 1.9, "entropy_at_298_K_J_mol_K": -160.9, "parting": ["C–H 1.36 Å, order 0.56"], "forming": ["N–H 1.38 Å, order 0.38"], "other_bonds_between_the_two": ["In–N 2.21 Å, order 0.56"], "charge_on_the_first_reactants_atoms_e": 0.14, "spin_on_them": 0.93, "structure_Å": "In 0.00 0.00 0.00; C -1.83 1.38 0.75; H -1.95 0.76 -0.45; H -2.45 1.04 1.59; H -1.70 2.48 0.77; C 1.56 1.32 -0.64; H 1.13 2.19 -1.16; H 2.24 0.81 -1.34; H 2.15 1.68 0.21; C -0.06 -1.79 1.17; H -1.11 -2.10 1.34; H 0.45 -2.61 0.64; H 0.42 -1.65 2.14; N -1.60 -0.04 -1.52; H -1.47 0.41 -2.42; H -2.15 -0.88 -1.67"}], "lowest_complexes_found": [{"what": "the products' complex", "enthalpy_over_the_free_reactants_at_298_K_kJ_mol": {"ωB97M-V": -87.8, "PW6B95-D3(BJ)": -79.9, "PBE0-D3(BJ)": -86.3, "r²SCAN-D4": -89.7, "range": "9.8 kJ/mol, 11% of their mean size", "signs": "agree"}, "entropy_at_298_K_J_mol_K": -131.7, "parting": ["C–H 3.19 Å, order 0.00"], "forming": ["N–H 1.01 Å, order 0.97"], "other_bonds_between_the_two": ["In–N 2.42 Å, order 0.24"], "charge_on_the_first_reactants_atoms_e": -0.08, "spin_on_them": 0.99}, {"what": "the reactants' complex", "enthalpy_over_the_free_reactants_at_298_K_kJ_mol": {"ωB97M-V": -70.7, "PW6B95-D3(BJ)": -69.9, "PBE0-D3(BJ)": -70.0, "r²SCAN-D4": -80.6, "range": "10.7 kJ/mol, 15% of their mean size", "signs": "agree"}, "entropy_at_298_K_J_mol_K": -124.0, "parting": ["C–H 1.09 Å, order 0.96"], "forming": ["N–H 3.03 Å, order 0.00"], "other_bonds_between_the_two": ["In–N 2.04 Å, order 1.02"], "charge_on_the_first_reactants_atoms_e": 0.27, "spin_on_them": 0.97}]}], "rates": {"°C": [100, 200, 300, 400], "log10_rate_constant_cm3_per_molecule_and_s": {"ωB97M-V": [-16.5, -16.0, -15.6, -15.3], "PW6B95-D3(BJ)": [-16.4, -15.9, -15.5, -15.2], "PBE0-D3(BJ)": [-15.0, -14.8, -14.6, -14.4], "r²SCAN-D4": [-14.1, -14.0, -13.9, -13.8], "CCSD(T)": [-15.9, -15.5, -15.1, -14.9], "range": [2.4, 2.0, 1.7, 1.5]}, "ωB97M-V_log10_chance_per_collision": [-7.3, -6.8, -6.5, -6.1], "ωB97M-V_limited_at_300_°C_by": "a saddle", "ωB97M-V_tunnelling_factor_at_the_highest_saddle": [5.1, 2.8, 2.0, 1.7]}, "run_times": ["search over shapes, conformers and spins, with the learned potential OrbMol-v2, 4 runs (3 to 13 atoms): 9 to 28 s each on 4 vCPUs (AMD EPYC).", "ωB97X-D3(BJ) relaxations and vibrations, and single points in four functionals, in PySCF, 4 runs (3 to 13 atoms): 12 to 633 s each on 4 vCPUs (AMD EPYC).", "search for a reaction's path, with the learned potential OrbMol-v2, 2 runs (16 atoms): 305 to 353 s each on 16 vCPUs (AMD EPYC, Intel Xeon).", "ωB97X-D3(BJ) saddle search and vibrations, and single points in four functionals, in PySCF (16 atoms): 536 s on 8 vCPUs (AMD EPYC).", "ωB97X-D3(BJ) relaxation of a complex, its vibrations, and single points in four functionals, in PySCF, 2 runs (16 atoms): 657 to 730 s each on 8 vCPUs (AMD EPYC, Intel Xeon).", "CCSD(T) in a triple-zeta basis, and MP2 in that and a quadruple-zeta one, in PySCF (16 atoms): 3,852 s on 32 vCPUs (AMD EPYC).", "CCSD(T) in a triple-zeta basis, and MP2 in that and a quadruple-zeta one, in PySCF (13 atoms): 517 s on 8 vCPUs (AMD EPYC).", "CCSD(T) in a triple-zeta basis, and MP2 in that and a quadruple-zeta one, in PySCF, 2 runs (3 to 4 atoms): 8 to 11 s each on 4 vCPUs (AMD EPYC).", "CCSD(T) in a triple-zeta basis, and MP2 in that and a quadruple-zeta one, in PySCF (12 atoms): 2,367 s on 16 vCPUs (AMD EPYC)."]}